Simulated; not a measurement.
{"series": "Wet etching by H₃O⁺ (hydrolysis), with 3 further water molecules: Si–OSi(OH)₃, with OH or CH₃ on the centre", "what_changes": "the number of CH₃ groups on the centre", "about": "These values are gathered from the members' own records, and the series may have further members that aren't given here. A pair of members is compared in the methods that have both. The methods disagree on it if two put it in opposite orders, each by more than any stated margin, and it's otherwise too close to tell if one is within that margin. Signs are counted likewise. A percentage is null where the mean size is within the margin. Agreement between methods doesn't show that they're right.", "quantities": [{"quantity": "the free-energy barrier at 25 °C, in kJ/mol, as the largest rise from the separate reactants, their complex or an intermediate", "methods_and_checks": ["Each cluster is a free molecule, whose name gives the bond that breaks after a dash, or as atoms 1 and 2 of its SMILES, and one step's rate isn't a film's etch rate. The functionals' values are def2-TZVPD single points by PySCF 2.15.1, in SMD water unless another continuum is named, on B3LYP-D4's structures, which a learned potential proposed, and with B3LYP-D4's vibrations. Any CCSD(T) is Psi4 1.11's DLPNO, with MP2's correction to the basis limit and ωB97M-V's solvation. The separate reactants are the cluster alone, and the etchant with its waters, each at 1 mol/L but for water, which is pure. Every method's barrier is along the path whose top is the lowest found by ωB97M-V, though it may start from a minimum beside that path, and every method's highest free energy is on that same path, which needn't be the lowest by the other methods. These calculations missed their check against measurements. ωB97M-V's barriers are 13 kJ/mol (17%) off on average for molecules in water, and order 49 of 53 clearly different pairs rightly, but its differences are about as far off as the measured ones are large. Against films' etch rates it's 27 kJ/mol (30%) off for Si, Ge and their compounds, and 44 (54%) too low for metals' oxides. It orders only 24 of 35 clear pairs of films rightly, and wrongly makes nitride faster than silica in dilute HF, and Ge slower than Si in H₂O₂.", "H₃O⁺ has to stay beside the bond, and one of its own few waters attacks, so its barrier is probably higher than in a bath. ", "Water's own path also runs in such a bath, so a barrier above water's doesn't mean that this etchant slows the step."], "members": [{"member": "Si(OH)₃–OSi(OH)₃", "note": "Associative.", "PBE0-D3(BJ)": 89.9, "r²SCAN-D4": 83.6, "LC-ωPBE-D3(BJ)": 90.8, "CCSD(T)": 94.7, "ωB97M-V in C-PCM": 87.2}, {"member": "Si(CH₃)(OH)₂–OSi(OH)₃", "note": "Associative.", "PBE0-D3(BJ)": 100.1, "r²SCAN-D4": 97.1, "LC-ωPBE-D3(BJ)": 102.7, "ωB97M-V in C-PCM": 98.8}, {"member": "Si(CH₃)₂(OH)–OSi(OH)₃", "note": "Associative.", "PBE0-D3(BJ)": 101.9, "r²SCAN-D4": 100.0, "LC-ωPBE-D3(BJ)": 102.9, "ωB97M-V in C-PCM": 93.4}, {"member": "Si(CH₃)₃–OSi(OH)₃", "note": "Direct.", "PBE0-D3(BJ)": 99.1, "r²SCAN-D4": 97.8, "LC-ωPBE-D3(BJ)": 99.1, "CCSD(T)": 100.8, "ωB97M-V in C-PCM": 93.0}]}, {"quantity": "the path's highest free energy above the separate reactants at 25 °C, in kJ/mol", "methods_and_checks": ["Each cluster is a free molecule, whose name gives the bond that breaks after a dash, or as atoms 1 and 2 of its SMILES, and one step's rate isn't a film's etch rate. The functionals' values are def2-TZVPD single points by PySCF 2.15.1, in SMD water unless another continuum is named, on B3LYP-D4's structures, which a learned potential proposed, and with B3LYP-D4's vibrations. Any CCSD(T) is Psi4 1.11's DLPNO, with MP2's correction to the basis limit and ωB97M-V's solvation. The separate reactants are the cluster alone, and the etchant with its waters, each at 1 mol/L but for water, which is pure. Every method's barrier is along the path whose top is the lowest found by ωB97M-V, though it may start from a minimum beside that path, and every method's highest free energy is on that same path, which needn't be the lowest by the other methods. These calculations missed their check against measurements. ωB97M-V's barriers are 13 kJ/mol (17%) off on average for molecules in water, and order 49 of 53 clearly different pairs rightly, but its differences are about as far off as the measured ones are large. Against films' etch rates it's 27 kJ/mol (30%) off for Si, Ge and their compounds, and 44 (54%) too low for metals' oxides. It orders only 24 of 35 clear pairs of films rightly, and wrongly makes nitride faster than silica in dilute HF, and Ge slower than Si in H₂O₂.", "H₃O⁺ has to stay beside the bond, and one of its own few waters attacks, so its barrier is probably higher than in a bath. ", "Water's own path also runs in such a bath, so a barrier above water's doesn't mean that this etchant slows the step."], "members": [{"member": "Si(OH)₃–OSi(OH)₃", "PBE0-D3(BJ)": 89.9, "r²SCAN-D4": 83.6, "LC-ωPBE-D3(BJ)": 90.8, "CCSD(T)": 94.7, "ωB97M-V in C-PCM": 87.2}, {"member": "Si(CH₃)(OH)₂–OSi(OH)₃", "PBE0-D3(BJ)": 100.1, "r²SCAN-D4": 97.1, "LC-ωPBE-D3(BJ)": 102.7, "ωB97M-V in C-PCM": 98.8}, {"member": "Si(CH₃)₂(OH)–OSi(OH)₃", "PBE0-D3(BJ)": 101.9, "r²SCAN-D4": 100.0, "LC-ωPBE-D3(BJ)": 102.9, "ωB97M-V in C-PCM": 93.4}, {"member": "Si(CH₃)₃–OSi(OH)₃", "PBE0-D3(BJ)": 99.1, "r²SCAN-D4": 97.8, "LC-ωPBE-D3(BJ)": 99.1, "CCSD(T)": 100.8, "ωB97M-V in C-PCM": 93.0}]}]}